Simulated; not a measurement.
{"formula": "Fr2Rb2OAt2", "space_group": "I4/mmm", "property": "band gap", "method": {"name": "HSE06, without phonons or spin–orbit coupling, but for the values that name the coupling", "program": "dft", "known_error": "In our tests on 150 semiconductors to which it gave 1 to 4 eV, HSE06 missed the measured gap by 0.3 eV on average, and was up to about 1 eV too narrow in ionic ones."}, "notes": ["The change that spin–orbit coupling makes to the gap is from HSE06 made self-consistent with it.", "The remaining notes are on the crystal's structure and ground state.", "Nearly all the compounds of At and Fr from which the hull is built are copies of like elements' compounds, so a missing competing phase is likelier than usual.", "Spin–orbit coupling, left out unless a result names it, is strong in At. In our r²SCAN tests it raised four astatides' formation energies by 0.2 eV per At atom, lowered KAtF₄'s by as much, and narrowed the astatides' gaps by up to 0.9 eV."], "structure": {"cell": {"a": 5.717, "c": 19.186}, "sites": [["Fr", "4e", 0, 0, 0.1469], ["Rb", "4c", 0, 0.5, 0], ["O", "2a", 0, 0, 0], ["At", "4e", 0, 0, 0.3649]], "relaxed_in": "r²SCAN+rVV10", "starting_structure": "a guess, made by putting other elements into another crystal's structure, with its cell estimated from like compounds, by learned potentials and a fit to DFT's volumes"}, "values": {"band_gap_eV": 1.78, "gap_type": "direct", "valence_top_at": "Γ", "conduction_bottom_at": "Γ", "least_direct_gap_eV": 1.78, "band_gap_with_spin_orbit_eV": 1.76, "least_direct_gap_with_spin_orbit_eV": 1.76}, "ground_state": {"method": "r²SCAN+rVV10", "program": "dft", "energy_above_hull_meV_per_atom": 12, "band_gap_eV": 1.03, "band_gap_with_spin_orbit_eV": 1.02, "magnetic_order": "none"}, "notes_on_the_results": {"notes": ["The coupling changes the ground state's gap by at most a third, and on average narrows its direct gaps by under a third of the least one, so the bands are taken not to be inverted by it."]}, "run_times": {"this_property": ["HSE06 single point with band energies (7 atoms, 75 k-points, bands at 4 k-points): 31 s on 32 vCPUs (Intel Xeon).", "HSE06 single point with band energies, 2 runs (7 atoms): 21 s (32 k-points, bands at 2 k-points) and 28 s (25 k-points, bands at 4 k-points) on 16 vCPUs (Intel Xeon).", "HSE06+SOC single point (7 atoms, 32 k-points): 4.7 min on 32 vCPUs (Intel Xeon).", "Together these used 3.0 vCPU-hours."]}}